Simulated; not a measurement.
{"property": "cleavage with guests", "host": "Ru", "host_structure": "hcp", "plane": "(0 0 0 1)", "guest": "Ta on Ru sites", "coverage": "5.26 per nm², which is 1 in 3 of the plane's own cells", "series": ["The cleavage of hcp Ru on (0 0 0 1), with guests on Ru sites, 1 in 3 cells", "The cleavage of hcp Ru on (0 0 0 1), with Ta on Ru sites"], "definition": "The guests lie in an ordered sheet at the cut. The work of separation is the energy to part the crystal at a cut, per unit area, and so is the sum of the two new faces' energies. The rigid one moves the two sides apart with no atom relaxed, and the traction is its slope with the opening. The relaxed work's change for each guest is the guest's energy on the new face less that in the crystal, which is the segregation energy in Rice and Wang's theory of embrittlement. A negative one weakens the crystal. The number of guests is fixed, as in a fast fracture, and every cell is neutral. The relaxed work takes them from their lowest form in the crystal to their lowest on a face, and the rigid one parts the crystal as it has relaxed around them. The rigid values are those of one cut. The cut one layer further along, or one that leaves the guests on the other half, can be weaker. Other defects of the same atoms in the crystal, such as an interstitial guest beside a vacancy, weren't searched, and may be lower. The z axis is the plane's normal, so a slab's upper face is (0 0 0 1).", "method": "r²SCAN in VASP 6.6.1 (a patched build), on 24 sites that are 17.0 Å thick, in a cell of 4.68 × 4.68 Å at 60°, with about 12.5 Å of vacuum once they're apart. The learned potential PET-MAD ranked the plane's cuts, of which r²SCAN's lowest was taken, and searched the clean faces for a reconstruction in this cell. It then relaxed the guest from the faces' outermost Ru sites, and from each sort of Ru site in the crystal, in 22 relaxations. r²SCAN relaxed the lowest forms, and every value and structure here is DFT's. In the crystal the plane's lattice and the cell's lean were held, and its height relaxed on the coarser mesh, so the traction at no opening isn't quite zero. Moments were tried with the guest in the crystal and on a face. In the guest's relaxations, the host's own atoms were given moments only on a face whose clean form has some. Proposed forms in which a layer peels off, or a whole dense plane of a clean face slides onto other sites, were left out, since in a metastable crystal they begin another phase. The slab's middle, with 6 of its atoms, was held as in the crystal. The rest was relaxed on 36 k-points, and the energy is on 100 k-points, with Methfessel–Paxton smearing of 0.16 eV and, where its faces differ, a dipole correction. A relaxation had that only if the slab has a gap and its two vacuum levels differ by over 1 eV. The closed cell has the same points in the plane, and its cut was opened by lengthening its third vector, with fewer points along that as it opens, which can move the curve's tail by up to 3% of the work. All values are from plane waves to 600 eV and the PAW datasets Ru_sv_GW and Ta_sv_GW. Stresses were corrected for the basis's Pulay stress. Moments, parallel on each face, were tried on any d elements among the atoms that lose bonds. A magnetic state is given if it's over 4 meV lower, so where moments are just setting in, a traction can be too high by a few per cent of the peak. PBEsol, RPBE and r²SCAN+rVV10 repeated the key energies, and the traction at r²SCAN's peak, as single points on its structures, strained to their own lattices, but for r²SCAN+rVV10, which is on r²SCAN's. The other functionals had the starting moments of r²SCAN's magnetic states, and tried no others. Bader's charges are from critic2. Neighbours are listed out to 3.22 Å, or to 1.22 times the nearest one's distance if that is more, and gaps are those on the k-mesh. There is no spin–orbit coupling, zero-point motion or temperature.", "known_errors": "On the cases calculated so far, the main method missed its check against published measurements, most of them taken from abstracts or at second hand: against solutes' measured enthalpies of segregation to elements' surfaces, the sign was right in 63 of 69. The size was off by 85% (0.33 eV) at the median of 30, and typically 1.7 times the measured one, and the order was right in 87% of the pairs whose measurements differ by over 30%. In a few tests, a finer k-mesh, a thicker slab or single points in a second code, our DFT code, moved a guest's change in the relaxed work by about 0.01 eV, or under 1% of its cell's work. A harder search of 9 random cases moved none by over 0.01 eV. Those forms are included, but a face, or a guest on a site, may have a lower one too. The changes in the rigid work and the traction depend far more on the guest's form, and on how it lies to the cut: with N in AlN, two equally low forms give the first as 0.0 and −1.0 eV. ", "change_in_the_relaxed_work_eV_per_guest": {"r2SCAN": -0.28, "PBEsol": -0.36, "RPBE": -0.21, "r2SCAN+rVV10": -0.31}, "agreement_on_that_change": "The methods agree on the sign. They span 0.15 eV, or 52% of their mean size.", "change_in_the_relaxed_work_percent": {"r2SCAN": -4.2, "PBEsol": -5.0, "RPBE": -3.6, "r2SCAN+rVV10": -4.0}, "change_in_the_rigid_work_eV_per_guest": {"r2SCAN": -0.2, "PBEsol": -0.27, "RPBE": -0.14, "r2SCAN+rVV10": -0.22}, "change_in_the_peak_traction_percent": {"r2SCAN": -3.7, "PBEsol": -4.4, "RPBE": -3.7, "r2SCAN+rVV10": -3.8}, "agreement_on_the_traction's_change": "The methods agree on the sign. They span 0.7 percentage points, or 18% of their mean size.", "relaxed_work_of_separation_J_per_m2": {"with_guests": {"r2SCAN": 5.49, "PBEsol": 5.81, "RPBE": 4.69, "r2SCAN+rVV10": 6.27}, "clean": {"r2SCAN": 5.73, "PBEsol": 6.12, "RPBE": 4.86, "r2SCAN+rVV10": 6.53}}, "peak_traction_GPa": {"with_guests": {"r2SCAN": 38.1, "PBEsol": 40.2, "RPBE": 33.6, "r2SCAN+rVV10": 40.4}, "clean": {"r2SCAN": 39.6, "PBEsol": 42.1, "RPBE": 34.9, "r2SCAN+rVV10": 42.0}}, "cut": {"bonds_broken_in_the_cell": "9 Ru–Ru of 2.64 Å", "outermost_atoms": "3 Ru on both faces", "gap_between_its_atomic_planes_ang": 2.13}, "perfect_crystal_r2SCAN": {"space_group": "P6_3/mmc (194)", "conventional_cell_to_which_the_indices_refer": {"a_ang": 2.704, "c_ang": 4.26, "gamma": 120.0}, "atoms": [{"element": "Ru", "neighbours_ang": "6 Ru at 2.641, 6 Ru at 2.704", "bader_charge_e": 0.0}]}, "guest_in_the_crystal_r2SCAN": {"distance_from_the_cut's_middle_ang": 1.1, "neighbours_ang": "12 Ru at 2.701", "bader_charge_e": 1.35, "expansion_along_the_normal_ang": 0.14, "starts_on_the_coarser_mesh": [{"start": "one of the search's", "ended": "as the one given"}], "structure": {"cell_ang": [[4.056, -2.342, 0.0], [4.056, 2.342, 0.0], [0.0, 0.0, 17.181]], "atoms_ang": ["Ru -1.352 -0.795 1.117", "Ru -1.352 0.781 3.219", "Ru -1.352 -0.781 5.377", "Ru -1.352 0.781 7.517", "Ru -1.352 -0.781 9.656", "Ru -1.352 0.781 11.814", "Ru -1.352 -0.795 13.917", "Ru 1.340 -0.773 1.117", "Ru 1.352 0.781 3.270", "Ru 1.351 -0.780 5.377", "Ru 1.352 0.781 7.517", "Ru 1.351 -0.780 9.656", "Ru 1.352 0.781 11.763", "Ru 1.340 -0.773 13.917", "Ru 1.352 0.781 16.107", "Ru 4.069 -0.773 1.117", "Ru 4.056 0.781 3.270", "Ru 4.057 -0.780 5.377", "Ru 4.056 0.781 7.517", "Ru 4.057 -0.780 9.656", "Ru 4.056 0.781 11.763", "Ru 4.069 -0.773 13.917", "Ru 4.056 0.781 16.107", "Ta -1.352 0.781 16.107"]}}, "guest_on_a_face_r2SCAN": {"face": "upper", "height_over_the_host's_outermost_atom_ang": 0.16, "neighbours_ang": "9 Ru at 2.710", "bader_charge_e": 1.16, "work_function_eV": {"upper_face": 4.92, "lower_face": 5.0}, "starts_on_the_coarser_mesh": [{"start": "one of the search's", "ended": "as the one given"}], "structure": {"cell_ang": [[4.056, -2.342, 0.0], [4.056, 2.342, 0.0], [0.0, 0.0, 27.4]], "atoms_ang": ["Ru -1.351 -0.782 6.309", "Ru -1.351 0.780 8.356", "Ru -1.351 -0.784 10.489", "Ru -1.351 0.780 12.641", "Ru -1.351 -0.781 14.771", "Ru -1.351 0.780 16.921", "Ru -1.351 -0.768 19.052", "Ru 1.352 -0.780 6.309", "Ru 1.353 0.780 8.353", "Ru 1.350 -0.779 10.489", "Ru 1.353 0.780 12.641", "Ru 1.353 -0.781 14.771", "Ru 1.353 0.780 16.869", "Ru 1.364 -0.787 19.052", "Ru 1.353 0.780 21.122", "Ru 4.058 -0.780 6.309", "Ru 4.057 0.780 8.353", "Ru 4.060 -0.779 10.489", "Ru 4.057 0.780 12.641", "Ru 4.057 -0.781 14.771", "Ru 4.057 0.780 16.869", "Ru 4.046 -0.787 19.052", "Ru 4.057 0.780 21.122", "Ta -1.351 0.780 21.279"]}}, "clean_slab_r2SCAN": {"work_function_eV": 5.0, "largest_move_from_the_crystal's_sites_ang": 0.06}, "rigid_opening_with_guests_r2SCAN": {"columns": ["opening_ang", "energy_J_per_m2", "traction_GPa"], "rows": ["0 | 0.0 | 0.58", "0.25 | 0.449 | 30.2", "0.45 | 1.14 | 37.4", "0.56 | 1.556 | 38.1", "0.65 | 1.897 | 37.7", "0.9 | 2.792 | 33.4", "1.4 | 4.153 | 21.3", "2.2 | 5.234 | 7.67", "apart | 5.748 | –"]}, "rigid_opening_clean_r2SCAN": {"columns": ["opening_ang", "energy_J_per_m2", "traction_GPa"], "rows": ["0 | 0.0 | 0.13", "0.25 | 0.515 | 33.9", "0.45 | 1.261 | 39.5", "0.5 | 1.456 | 39.6", "0.65 | 2.04 | 38.7", "0.9 | 2.95 | 34.0", "1.4 | 4.333 | 21.6", "2.2 | 5.42 | 7.56", "apart | 5.915 | –"]}, "run_times": ["r²SCAN relaxation of the crystal, in VASP (2 atoms): 491 s on 16 vCPUs (AMD EPYC).", "a search of cuts and their faces on the learned potential PET-MAD (8 atoms): 147 s on 16 vCPUs (AMD EPYC).", "r²SCAN relaxation of a slab, in VASP (8 atoms): 353 s on 16 vCPUs (AMD EPYC).", "r²SCAN trial of moments, in VASP (8 atoms): 485 s on 16 vCPUs (AMD EPYC).", "r²SCAN relaxation of a slab, from a shake, in VASP (8 atoms): 817 s on 16 vCPUs (AMD EPYC).", "a search of faces in a wider cell on the learned potential PET-MAD (24 atoms): 118 s on 16 vCPUs (AMD EPYC).", "r²SCAN relaxation of a slab, in VASP, 2 runs (24 atoms): 468 to 751 s each on 32 vCPUs (AMD EPYC).", "r²SCAN trial of moments, in VASP, 3 runs (24 atoms): 890 to 1,153 s each on 32 vCPUs (AMD EPYC, Intel Xeon).", "r²SCAN relaxation of a slab, from a shake, in VASP (24 atoms): 3,585 s on 32 vCPUs (AMD EPYC).", "a search of a guest's sites on the learned potential PET-MAD (24 atoms): 68 s on 16 vCPUs (Intel Xeon).", "r²SCAN single point of the closed cell, in VASP, 3 runs (24 atoms): 161 to 520 s each on 32 vCPUs (AMD EPYC, Intel Xeon).", "r²SCAN single point of a slab, in VASP, 4 runs (24 atoms): 442 to 1,726 s each on 32 vCPUs (AMD EPYC, Intel Xeon).", "r²SCAN single point of a partly opened cut, in VASP, 14 runs (24 atoms): 341 to 895 s each on 32 vCPUs (AMD EPYC, Intel Xeon).", "PBEsol relaxation of the crystal, in VASP (2 atoms): 73 s on 16 vCPUs (AMD EPYC).", "PBEsol single point of the closed cell, in VASP, 2 runs (24 atoms): 272 to 326 s each on 32 vCPUs (AMD EPYC, Intel Xeon).", "PBEsol single point of a slab, in VASP, 4 runs (24 atoms): 199 to 802 s each on 32 vCPUs (AMD EPYC, Intel Xeon).", "PBEsol single point of a partly opened cut, in VASP, 2 runs (24 atoms): 331 to 396 s each on 32 vCPUs (AMD EPYC).", "RPBE relaxation of the crystal, in VASP (2 atoms): 80 s on 16 vCPUs (AMD EPYC).", "RPBE single point of the closed cell, in VASP, 2 runs (24 atoms): 382 to 398 s each on 32 vCPUs (AMD EPYC).", "RPBE single point of a slab, in VASP, 4 runs (24 atoms): 311 to 704 s each on 32 vCPUs (AMD EPYC, Intel Xeon).", "RPBE single point of a partly opened cut, in VASP, 2 runs (24 atoms): 523 to 536 s each on 32 vCPUs (AMD EPYC).", "r²SCAN+rVV10 single point of the closed cell, in VASP, 2 runs (24 atoms): 429 to 456 s each on 32 vCPUs (AMD EPYC, Intel Xeon).", "r²SCAN+rVV10 single point of a slab, in VASP, 4 runs (24 atoms): 426 to 995 s each on 32 vCPUs (AMD EPYC, Intel Xeon).", "r²SCAN+rVV10 single point of a partly opened cut, in VASP, 2 runs (24 atoms): 532 to 629 s each on 32 vCPUs (AMD EPYC, Intel Xeon).", "r²SCAN relaxation of the crystal with its guest, in VASP (24 atoms): 930 s on 32 vCPUs (AMD EPYC)."]}